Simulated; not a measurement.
{"subject": "Diffusion of Al as an interstitial along the Σ5 (310)[001] symmetric tilt boundary of TiN (rock salt)", "series": ["Interstitials diffusing along the Σ5 (310)[001] symmetric tilt boundary of TiN (rock salt), in which the moving element changes", "Diffusion of Al as an interstitial along grain boundaries of TiN (rock salt), in which the boundary changes"], "method": "Plane-wave PAW r²SCAN, at a cutoff of 510 eV, with no spin–orbit coupling, zero-point energy, tunnelling or entropy. The periodic cell has 152 sites and one defect, 7.9 Å from its images. Its size is fixed, as are the atoms at its second boundary, 13.4 Å away. The perfect crystal's cell has 128 sites, and meshes that are about as dense. The perfect crystal's lowest form was also relaxed in r²SCAN in a cell of 432 sites. That changes its lowest energy by -0.17 eV in r²SCAN, and the segregation energies count from there. PBEsol and RPBE take r²SCAN's change. The perfect crystal's barriers are still the smaller cell's. A learned potential proposed the defect's forms and the hops between them, some of several atoms at once, within about 4.5 Å of the boundary. An optimiser of ours then relaxed on r²SCAN's forces the forms that might be lowest, and the forms and saddles of the lowest routes, aiming at 0.03 eV/Å, on 6 k-points and with a Gaussian smearing of 0.25 eV. Those runs had no spin. Hops in which atoms pass from site to site in a ring round the cell were left out. Each relaxed hop was traced from end to end, in steps that move no atom by more than about 1 Å, so a short one may have no points but its ends and its top. No frequencies were calculated. Each energy is a single point on 36 k-points, with a search for lower electronic states, extrapolated from a smearing of 0.15 eV. There the program solves a few k-points and interpolates to the rest, and the search's trials take a coarser mesh. The other methods are such single points on r²SCAN's deciding structures, on 36 k-points, scaled to their own volume of TiN: PBEsol (480 eV, lengths × 0.9931) and RPBE (480 eV, lengths × 1.01). Lengths, charges and moments are r²SCAN's. A route is a chain of hops that carries Al on without end, at least partly along the named direction, and its migration barrier is its highest point over that defect's lowest form. Each migration barrier counts from the lowest state in its own cell, so where the boundary binds the mover it can have a higher one than the crystal and still carry more.", "known_errors": "In random cases without a gap, a second search, twice as hard and on another potential, changed the easiest direction's value by 0.03 eV on average (2% of the mean value), and by over 0.1 eV in 4 of 32, and the other direction's by 0.02 eV on average (1% of the mean value), and by over 0.1 eV in 3 of 32. In tests, mostly of metals' grain boundaries, a new search in a cell of about twice the area changed the easiest direction's value by 0.15 eV on average (8% of the mean value), and by over 0.1 eV in 7 of 12, and the other direction's by 0.13 eV on average (6% of the mean value), and by over 0.1 eV in 3 of 11. One ordered boundary or interface at 0 K isn't a real one, which is more disordered and has many routes. ", "lab_check": "Too few measurements could be compared to pass or fail our migration barriers in conducting compounds. The mean error of r²SCAN was 1.56 eV for 3 loosely measured activation energies of guests in films of TiN (205% of their size, with all of ours too high). Such measurements disagree widely, and a film may have open gaps between its grains.", "clean_boundary": {"method": "r²SCAN", "crystal": "rock salt", "sigma": 5, "disorientation_deg": 36.87, "energy_J_m2": 1.994, "excess_volume_A": 0.64, "work_of_separation_J_m2": 2.0, "roomiest_hole_radius_A": 2.1, "roomiest_hole_radius_in_the_bulk_A": 1.83, "repeat_in_coincidence_cells": 1, "found_by": "A search of 609 trials on interatomic potentials, ranked by the learned PET-MAD, varied the grains' slide, the boundary's number of atoms and its repeat, at the crystal's composition. r²SCAN relaxed the lowest candidates, and this is the lowest of those that ended soundly, or the simplest that ties with it. Another form lies within 3% of its energy."}, "doubts": ["Some of these results are doubtful; see the notes after them."], "in_the_perfect_crystal": [{"defect": "Al as an interstitial", "searched": {"PET-MAD": {"starts": 18, "forms": 1, "paths": 4}, "r²SCAN": {"forms": 1, "paths": 1, "further_tops_looked_at": 1}}, "forms": [{"form": "A", "Al": {"neighbours_A": {"N": [1.8, 1.8, 1.8, 1.8], "Ti": [2.27, 2.27, 2.27, 2.27]}, "next_atom_beyond_those_A": 3.55, "Voronoi_volume_A3": 6.8, "Bader_charge_e": 2.43}, "over_the_lowest_form_eV": {"r²SCAN": 0.0}}], "main_hops": [{"hop": 1, "between_forms": ["A", "A"], "atoms_that_move_A": [["Al", 2.11]], "Al_at_the_top": {"neighbours_A": {"N": [1.75, 1.75]}, "next_atom_beyond_those_A": 1.95, "Voronoi_volume_A3": 8.3, "Bader_charge_e": 2.39}, "top_over_its_two_ends_eV": {"r²SCAN": [1.9, 1.9]}, "top_over_the_lowest_form_eV": {"r²SCAN": 1.9}}], "lowest_route_in_any_direction": {"hops_in_a_repeat": 2, "repeat_A": 3.0, "highest_hop": 1, "migration_barrier_eV": {"r²SCAN": 1.9, "PBEsol": 1.89, "RPBE": 1.75}}}], "at_the_boundary": [{"defect": "Al as an interstitial", "searched": {"PET-MAD": {"starts": 65, "forms": 30, "paths": 901}, "r²SCAN": {"forms": 4, "paths": 3, "further_tops_looked_at": 34}}, "forms": [{"form": "A", "Al": {"height_A": 0.66, "neighbours_A": {"N": [1.76, 1.8, 1.88]}, "next_atom_beyond_those_A": 2.47, "Voronoi_volume_A3": 10.0}, "over_the_lowest_form_eV": {"r²SCAN": 0.0}}], "main_hops": [{"hop": 1, "between_forms": ["A", "A"], "atoms_that_move_A": [["Al", 3.59]], "Al_at_the_top": {"height_A": 0.43, "neighbours_A": {"N": [1.82, 1.97, 1.99], "Ti": [2.3, 2.32, 2.41]}, "next_atom_beyond_those_A": 3.27, "Voronoi_volume_A3": 11.4, "Bader_charge_e": 1.82}, "top_over_its_two_ends_eV": {"r²SCAN": [3.49, 3.49]}, "top_over_the_lowest_form_eV": {"r²SCAN": 3.49}}, {"hop": 2, "between_forms": ["A", "A"], "atoms_that_move_A": [["Al", 4.23]], "Al_at_the_top": {"height_A": 0.14, "neighbours_A": {"N": [1.75]}, "next_atom_beyond_those_A": 2.2, "Voronoi_volume_A3": 11.5, "Bader_charge_e": 1.41}, "top_over_its_two_ends_eV": {"r²SCAN": [3.56, 3.56]}, "top_over_the_lowest_form_eV": {"r²SCAN": 3.56}}], "lowest_route_along_[001]": {"hops_in_a_repeat": 1, "repeat_A": {"[001]": 4.23, "[1-30]": 0.0}, "highest_hop": 2, "migration_barrier_eV": {"r²SCAN": 3.56, "PBEsol": 3.53, "RPBE": 3.35}}, "lowest_route_along_[1-30]": {"hops_in_a_repeat": 2, "repeat_A": {"[001]": 0.0, "[1-30]": 6.69}, "highest_hop": 1, "migration_barrier_eV": {"r²SCAN": 3.49, "PBEsol": 3.68, "RPBE": 3.21}}}], "result": {"in the perfect crystal": {"migration_barrier_eV": {"r²SCAN": 1.9, "PBEsol": 1.89, "RPBE": 1.75}}, "along [001]": {"migration_barrier_eV": {"r²SCAN": 3.56, "PBEsol": 3.53, "RPBE": 3.35}}, "along [1-30]": {"migration_barrier_eV": {"r²SCAN": 3.49, "PBEsol": 3.68, "RPBE": 3.21}}, "segregation_energy_eV_negative_if_bound": {"r²SCAN": -6.61, "PBEsol": -6.7, "RPBE": -6.16}, "easiest_top_over_the_lowest_state_in_the_perfect_crystal_eV": {"r²SCAN": -3.12, "PBEsol": -3.18, "RPBE": -2.95}, "easiest_direction_less_the_perfect_crystal_eV": {"r²SCAN": 1.59, "PBEsol": 1.64, "RPBE": 1.46}, "agreement": "The methods agree on the sign. In r²SCAN, PBEsol and RPBE the migration barrier is higher along the boundary. They span 0.18 eV, or 11% of the largest.", "with_the_segregation_energy_counted": {"about": "That difference plus the segregation energy is the change in the activation energy of the flux that this defect carries, while it's dilute and in equilibrium with the perfect crystal. A strongly bound one soon fills its sites, and then gains less. Another defect may carry more.", "easiest_direction_less_the_perfect_crystal_eV": {"r²SCAN": -5.02, "PBEsol": -5.06, "RPBE": -4.7}, "agreement": "The methods agree on the sign. In r²SCAN, PBEsol and RPBE that flux has a lower activation energy along the boundary. They span 0.36 eV, or 7% of the largest."}, "log10_rates": {"about": "The common logarithm of (kT/h) exp(−E/kT), per second, with that migration barrier as E. The prefactor is assumed, and entropies and correlation are left out, so it may be off by a few powers of ten. It's for a defect that is already there.", "at_100_C": {"easiest direction": {"r²SCAN": -34.2, "PBEsol": -34.8, "RPBE": -30.5, "spread": 4.3}, "perfect crystal": {"r²SCAN": -12.8, "PBEsol": -12.6, "RPBE": -10.7, "spread": 2.1}}, "at_400_C": {"easiest direction": {"r²SCAN": -13.0, "PBEsol": -13.3, "RPBE": -10.9, "spread": 2.4}, "perfect crystal": {"r²SCAN": -1.1, "PBEsol": -1.0, "RPBE": 0.0, "spread": 1.1}}}}, "structures": {"of": "Al as an interstitial, at the boundary, relaxed in r²SCAN", "cell_A": [[4.2322, 6.6917, 0.0], [-4.2322, 6.6917, 0.0], [0.0, 0.0, 26.7021]], "boundary_at_z_A": 13.35, "symbols": "N Ti Ti N N Ti Ti N N Ti Ti N N Ti Ti N N Ti Ti N N Ti N Ti Ti N N Ti Ti N N Ti N Ti Ti N N Ti Ti N N Ti N Ti Ti N N Ti Ti N N Ti Ti N N Ti Ti N N Ti N Ti Ti N N Ti Ti N N Ti N Ti Ti N N Ti Ti N N Ti N Ti Ti N N Ti Ti N N Ti N Ti Ti N N Ti Ti N N Ti N Ti Ti N N Ti Ti N N Ti N Ti Ti N N Ti Ti N N Ti Ti N N Ti Ti N N Ti N Ti Ti N N Ti Ti N N Ti N Ti Ti N N Ti Ti N N Ti N Ti Ti N Al", "lowest_form_A": [[2.12, 6.31, 0.65], [0.0, 6.26, 0.69], [2.12, 4.11, 1.06], [0.0, 4.24, 1.18], [0.0, 0.9, 25.52], [2.12, 0.76, 25.64], [0.0, 2.92, 26.01], [2.12, 2.97, 26.06], [2.12, 13.0, 0.65], [0.0, 12.96, 0.69], [2.12, 10.8, 1.06], [0.0, 10.93, 1.18], [0.0, 7.59, 25.52], [2.12, 7.46, 25.64], [0.0, 9.61, 26.01], [2.12, 9.66, 26.06], [2.12, 2.33, 2.09], [-0.0, 2.37, 2.13], [2.12, 0.32, 2.56], [0.0, 0.3, 2.57], [2.12, 4.98, 3.26], [-0.0, 4.99, 3.28], [-0.0, 2.98, 4.0], [2.12, 3.0, 4.02], [0.0, 0.92, 4.62], [2.12, 0.95, 4.63], [0.0, 5.62, 5.29], [2.12, 5.65, 5.33], [-0.01, 3.61, 5.95], [2.12, 3.63, 5.99], [-0.0, 1.61, 6.64], [2.12, 1.61, 6.66], [2.12, 6.28, 7.28], [0.0, 6.28, 7.3], [2.12, 4.27, 7.95], [-0.0, 4.28, 7.99], [2.12, 2.26, 8.62], [-0.0, 2.29, 8.67], [2.12, 0.21, 9.24], [0.0, 0.23, 9.27], [2.12, 4.95, 10.04], [0.0, 4.92, 10.05], [0.0, 2.91, 10.68], [2.12, 3.0, 10.51], [-0.08, 0.84, 11.2], [2.12, 0.84, 11.1], [-0.0, 5.64, 12.2], [2.12, 5.8, 12.26], [-0.01, 3.5, 12.65], [2.12, 3.47, 12.69], [2.12, 0.45, 14.09], [-0.08, 0.55, 14.04], [2.12, 2.66, 14.93], [0.0, 2.54, 14.65], [2.12, 4.5, 15.48], [-0.03, 4.42, 15.56], [2.12, 6.41, 15.99], [-0.0, 6.46, 15.98], [2.12, 1.77, 16.73], [-0.04, 1.76, 16.68], [-0.0, 3.76, 17.42], [2.12, 3.78, 17.48], [-0.0, 5.81, 18.04], [2.12, 5.8, 18.05], [-0.0, 1.09, 18.72], [2.12, 1.08, 18.69], [-0.01, 3.09, 19.38], [2.12, 3.07, 19.42], [0.0, 5.08, 20.06], [2.12, 5.08, 20.05], [2.12, 0.4, 20.7], [0.0, 0.38, 20.74], [2.12, 2.41, 21.38], [0.0, 2.38, 21.4], [2.12, 4.38, 22.06], [0.0, 4.35, 22.08], [2.12, 6.42, 22.67], [-0.0, 6.4, 22.7], [2.12, 1.7, 23.43], [0.0, 1.7, 23.41], [0.0, 3.7, 24.13], [2.12, 3.71, 24.14], [0.0, 5.75, 24.56], [2.12, 5.72, 24.6], [2.12, 9.02, 2.09], [-0.0, 9.06, 2.13], [2.12, 7.01, 2.57], [-0.0, 7.0, 2.57], [2.12, 11.67, 3.26], [0.0, 11.68, 3.28], [0.0, 9.67, 4.0], [2.12, 9.68, 4.02], [0.0, 7.61, 4.62], [2.12, 7.64, 4.63], [0.0, 12.31, 5.29], [2.12, 12.33, 5.32], [0.01, 10.3, 5.95], [2.12, 10.32, 6.01], [0.0, 8.3, 6.64], [2.12, 8.31, 6.65], [2.12, 12.97, 7.28], [0.0, 12.97, 7.3], [2.12, 10.97, 7.99], [0.0, 10.97, 7.99], [2.12, 8.94, 8.65], [0.0, 8.98, 8.67], [2.12, 6.87, 9.25], [0.0, 6.92, 9.27], [2.12, 11.61, 10.06], [-0.0, 11.61, 10.05], [-0.0, 9.6, 10.68], [2.12, 9.55, 10.69], [0.08, 7.53, 11.2], [2.12, 7.56, 11.23], [0.0, 12.34, 12.2], [2.12, 12.21, 12.01], [0.01, 10.19, 12.65], [2.12, 10.24, 12.7], [2.12, 7.14, 13.99], [0.08, 7.24, 14.04], [2.12, 9.3, 14.55], [-0.0, 9.24, 14.65], [2.12, 11.14, 15.47], [0.03, 11.12, 15.56], [2.12, 13.11, 15.95], [0.0, 13.15, 15.98], [2.12, 8.47, 16.68], [0.04, 8.45, 16.68], [0.0, 10.46, 17.42], [2.12, 10.46, 17.46], [0.0, 12.5, 18.04], [2.12, 12.47, 18.05], [0.0, 7.78, 18.72], [2.12, 7.77, 18.74], [0.01, 9.78, 19.38], [2.12, 9.76, 19.41], [0.0, 11.77, 20.06], [2.12, 11.77, 20.06], [2.12, 7.09, 20.7], [-0.0, 7.08, 20.74], [2.12, 9.1, 21.38], [0.0, 9.07, 21.4], [2.12, 11.08, 22.07], [-0.0, 11.05, 22.08], [2.12, 13.1, 22.67], [0.0, 13.09, 22.7], [2.12, 8.39, 23.43], [-0.0, 8.39, 23.41], [-0.0, 10.39, 24.13], [2.12, 10.4, 24.14], [0.0, 12.44, 24.56], [2.12, 12.4, 24.6], [-2.12, 8.28, 12.7]], "top_of_the_easiest_route_A": [[2.12, 6.31, 0.65], [0.0, 6.26, 0.69], [2.12, 4.11, 1.06], [0.0, 4.24, 1.18], [0.0, 0.9, 25.52], [2.12, 0.76, 25.64], [0.0, 2.92, 26.01], [2.12, 2.97, 26.06], [2.12, 13.0, 0.65], [0.0, 12.96, 0.69], [2.12, 10.8, 1.06], [0.0, 10.93, 1.18], [0.0, 7.59, 25.52], [2.12, 7.46, 25.64], [0.0, 9.61, 26.01], [2.12, 9.66, 26.06], [2.11, 2.29, 2.06], [-0.01, 2.33, 2.1], [2.11, 0.3, 2.56], [-0.01, 0.26, 2.57], [2.11, 4.92, 3.23], [-0.02, 4.93, 3.25], [-0.01, 2.91, 3.97], [2.1, 2.93, 4.0], [-0.02, 0.84, 4.59], [2.1, 0.87, 4.61], [-0.01, 5.54, 5.26], [2.1, 5.56, 5.28], [-0.01, 3.52, 5.92], [2.1, 3.52, 5.95], [-0.02, 1.5, 6.62], [2.09, 1.49, 6.62], [2.1, 6.16, 7.25], [-0.02, 6.18, 7.28], [2.07, 4.12, 7.9], [-0.02, 4.14, 7.92], [2.09, 2.13, 8.64], [-0.01, 2.14, 8.65], [2.09, 0.1, 9.26], [-0.04, 0.11, 9.28], [2.08, 4.76, 9.91], [-0.0, 4.76, 9.96], [-0.03, 2.77, 10.69], [2.05, 2.79, 10.7], [-0.1, 0.73, 11.21], [2.1, 0.65, 11.29], [-0.08, 5.48, 11.83], [2.01, 5.89, 12.63], [-0.01, 3.58, 12.58], [2.04, 3.62, 12.66], [2.14, 0.79, 14.29], [-0.01, 0.72, 14.13], [2.12, 2.8, 14.54], [0.02, 2.71, 14.61], [2.14, 4.63, 15.5], [0.02, 4.6, 15.5], [2.19, 6.59, 16.12], [0.05, 6.62, 16.14], [2.14, 1.94, 16.77], [0.02, 1.94, 16.73], [0.03, 3.92, 17.42], [2.12, 3.89, 17.46], [0.04, 5.93, 18.07], [2.14, 5.9, 18.1], [0.02, 1.21, 18.75], [2.14, 1.19, 18.79], [0.02, 3.2, 19.4], [2.14, 3.19, 19.43], [0.02, 5.18, 20.1], [2.14, 5.19, 20.08], [2.13, 0.49, 20.73], [0.02, 0.48, 20.77], [2.13, 2.49, 21.39], [0.02, 2.46, 21.42], [2.13, 4.45, 22.08], [0.01, 4.42, 22.1], [2.13, 6.48, 22.68], [0.01, 6.45, 22.71], [2.12, 1.74, 23.44], [0.01, 1.74, 23.43], [0.01, 3.73, 24.14], [2.12, 3.74, 24.15], [0.01, 5.77, 24.56], [2.12, 5.74, 24.61], [2.11, 8.98, 2.06], [-0.01, 9.02, 2.11], [2.11, 6.98, 2.56], [-0.01, 6.96, 2.57], [2.11, 11.61, 3.23], [-0.0, 11.62, 3.25], [-0.01, 9.6, 3.97], [2.11, 9.61, 3.99], [-0.01, 7.54, 4.6], [2.1, 7.57, 4.61], [-0.01, 12.23, 5.27], [2.1, 12.24, 5.28], [-0.02, 10.21, 5.93], [2.1, 10.22, 5.96], [-0.02, 8.2, 6.61], [2.1, 8.2, 6.62], [2.09, 12.86, 7.26], [-0.02, 12.88, 7.29], [2.1, 10.84, 7.93], [-0.03, 10.84, 7.93], [2.09, 8.81, 8.62], [-0.04, 8.84, 8.63], [2.1, 6.75, 9.23], [-0.03, 6.79, 9.21], [2.08, 11.43, 9.86], [-0.11, 11.42, 9.88], [-0.06, 9.47, 10.67], [2.11, 9.4, 10.64], [0.11, 7.47, 11.08], [2.09, 7.4, 11.24], [-0.16, 12.36, 12.48], [1.63, 11.96, 11.72], [-0.15, 10.2, 12.63], [2.03, 10.2, 12.6], [2.18, 7.34, 14.12], [0.27, 7.6, 14.44], [2.17, 9.55, 14.49], [0.02, 9.52, 14.68], [2.15, 11.33, 15.48], [0.04, 11.3, 15.56], [2.14, 13.3, 16.07], [0.05, 13.32, 16.02], [2.16, 8.63, 16.76], [0.03, 8.66, 16.82], [0.03, 10.63, 17.44], [2.17, 10.58, 17.47], [0.01, 12.64, 18.06], [2.15, 12.6, 18.1], [0.02, 7.9, 18.77], [2.14, 7.89, 18.78], [0.02, 9.9, 19.4], [2.14, 9.88, 19.43], [0.02, 11.87, 20.09], [2.13, 11.88, 20.08], [2.13, 7.18, 20.73], [0.02, 7.17, 20.77], [2.13, 9.18, 21.39], [0.01, 9.15, 21.42], [2.13, 11.14, 22.08], [0.01, 11.11, 22.1], [2.13, 13.17, 22.68], [0.01, 13.15, 22.71], [2.12, 8.43, 23.44], [0.01, 8.43, 23.43], [0.01, 10.42, 24.14], [2.12, 10.43, 24.15], [0.01, 12.46, 24.56], [2.12, 12.43, 24.61], [-1.22, 6.66, 12.92]]}, "notes_on_the_results": {"doubts": ["For Al as an interstitial, at the boundary: at its highest point along [1-30] the two sides have sheared by 0.5 Å, which one defect couldn't do to a wide boundary, so that barrier may depend on the cell's width."]}, "run_times": ["search for forms and paths on the learned potential PET-MAD (153 atoms): 5,730 s on 16 vCPUs (AMD EPYC).", "r²SCAN relaxations of forms, paths and saddles in the DFT code, 44 runs (129 to 153 atoms): 219 to 25,200 s each on 8 vCPUs (AMD EPYC, AMD EPYC 9755, Intel Xeon).", "search for forms and paths on the learned potential PET-MAD, 14 runs (129 to 153 atoms): 3 to 3,152 s each on 8 vCPUs (AMD EPYC, Intel Xeon).", "r²SCAN single point, with a search for lower electronic states, in the DFT code, 6 runs (129 to 433 atoms): 45 to 138 s each on one H100.", "PBEsol stresses of the perfect crystal, for its lattice, in the DFT code (2 atoms): 5 s on 16 vCPUs (AMD EPYC).", "PBEsol single point, with a search for lower electronic states, in the DFT code, 3 runs (153 atoms): 23 to 32 s each on one H100.", "RPBE stresses of the perfect crystal, for its lattice, in the DFT code (2 atoms): 5 s on 16 vCPUs (AMD EPYC).", "RPBE single point, with a search for lower electronic states, in the DFT code, 3 runs (153 atoms): 22 to 25 s each on one H100.", "r²SCAN single point, with a search for lower electronic states, in the DFT code, 2 runs (128 to 152 atoms): 316 to 600 s each on 16 vCPUs (AMD EPYC).", "PBEsol single point, with a search for lower electronic states, in the DFT code, 2 runs (128 to 152 atoms): 151 to 347 s each on 16 vCPUs (AMD EPYC).", "RPBE single point, with a search for lower electronic states, in the DFT code, 2 runs (128 to 152 atoms): 141 to 306 s each on 16 vCPUs (AMD EPYC).", "r²SCAN single point, with a search for lower electronic states, in the DFT code, 2 runs (129 atoms): 35 to 41 s each on one H200.", "PBEsol single point, with a search for lower electronic states, in the DFT code, 2 runs (129 atoms): 25 to 30 s each on one H200.", "RPBE single point, with a search for lower electronic states, in the DFT code, 2 runs (129 atoms): 21 to 25 s each on one H200.", "r²SCAN relaxation (129 atoms): 180 s on 8 vCPUs (AMD EPYC).", "r²SCAN relaxation (433 atoms): 25 s on one H100."]}